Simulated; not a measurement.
{"series": "The (101) films of MoSi2 (C11b) with both faces ending in Si that, as cut, lies 0.99 Å above the next layer, of Mo, with N on the upper face", "what_changes": "the thickness", "about": "These values are gathered from the members' own records, and the series may have further members that aren't given here. A pair of members is compared in the methods that have both. The methods disagree on it if two put it in opposite orders, each by more than any stated margin, and it's otherwise too close to tell if one is within that margin. Signs are counted likewise. A percentage is null where the mean size is within the margin. Agreement between methods doesn't show that they're right.", "quantities": [{"quantity": "the ballistic conductance per area along [010], in 1/(fΩ m²)", "methods_and_checks": ["Plane-wave DFT in VASP, for perfect, free-standing cuts through the crystal, relaxed in r²SCAN, and scaled to each other method's lattice. The cover has one atom in each repeat of the bare film, or 7.4 per nm². It's perfectly ordered, so it changes the bands but scatters nothing. Its atoms lie 3.2 Å apart, in rows that are 4.2 Å apart and run at 0° to [010] and 69° to [1-1-1]. Sizes are nominal. The ballistic conductance counts the open channels at 300 K, and isn't a resistivity. It hasn't been checked against measurements."], "members": [{"member": "0.59 nm, of Mo2NSi4", "note": "An atom moved by 1.4 Å from the bare film, so this has partly rebuilt itself, and may no longer have the named faces or the crystal's packing. It has moments in r²SCAN, unlike the bulk in these runs. r²SCAN tends to overestimate a metal's moments, so they may be too large or spurious. The methods differ by over half on the largest moment, which is part of their spread.", "r²SCAN": 0.551, "PBEsol": 0.567, "RPBE": 0.553}, {"member": "1.19 nm, of Mo4NSi8", "note": "An atom moved by 1.6 Å from the bare film, so this has partly rebuilt itself, and may no longer have the named faces or the crystal's packing.", "r²SCAN": 0.333, "PBEsol": 0.357, "RPBE": 0.347}], "agreement": {"margin": 0.003, "all methods": {"on_each_member's_sign": {"agree": 2, "disagree": 0}, "on_each_pair's_order": {"agree": 1, "disagree": 0}}, "PBEsol against r²SCAN": {"on_each_member's_sign": {"agree": 2, "disagree": 0}, "on_each_pair's_order": {"agree": 1, "disagree": 0}, "mean_difference": 0.02, "mean_absolute_difference_as_percent_of_the_mean_size": 4.5, "mean_absolute_difference_in_changes_between_members_as_percent_of_their_mean_size": 3.7}, "RPBE against r²SCAN": {"on_each_member's_sign": {"agree": 2, "disagree": 0}, "on_each_pair's_order": {"agree": 1, "disagree": 0}, "mean_difference": 0.008, "mean_absolute_difference_as_percent_of_the_mean_size": 1.8, "mean_absolute_difference_in_changes_between_members_as_percent_of_their_mean_size": 5.5}}}, {"quantity": "the ballistic conductance per area along [1-1-1], in 1/(fΩ m²)", "methods_and_checks": ["Plane-wave DFT in VASP, for perfect, free-standing cuts through the crystal, relaxed in r²SCAN, and scaled to each other method's lattice. The cover has one atom in each repeat of the bare film, or 7.4 per nm². It's perfectly ordered, so it changes the bands but scatters nothing. Its atoms lie 3.2 Å apart, in rows that are 4.2 Å apart and run at 0° to [010] and 69° to [1-1-1]. Sizes are nominal. The ballistic conductance counts the open channels at 300 K, and isn't a resistivity. It hasn't been checked against measurements."], "members": [{"member": "0.59 nm, of Mo2NSi4", "note": "An atom moved by 1.4 Å from the bare film, so this has partly rebuilt itself, and may no longer have the named faces or the crystal's packing. It has moments in r²SCAN, unlike the bulk in these runs. r²SCAN tends to overestimate a metal's moments, so they may be too large or spurious. The methods differ by over half on the largest moment, which is part of their spread.", "r²SCAN": 0.42, "PBEsol": 0.455, "RPBE": 0.45}, {"member": "1.19 nm, of Mo4NSi8", "note": "An atom moved by 1.6 Å from the bare film, so this has partly rebuilt itself, and may no longer have the named faces or the crystal's packing.", "r²SCAN": 0.282, "PBEsol": 0.295, "RPBE": 0.289}], "agreement": {"margin": 0.004, "all methods": {"on_each_member's_sign": {"agree": 2, "disagree": 0}, "on_each_pair's_order": {"agree": 1, "disagree": 0}}, "PBEsol against r²SCAN": {"on_each_member's_sign": {"agree": 2, "disagree": 0}, "on_each_pair's_order": {"agree": 1, "disagree": 0}, "mean_difference": 0.024, "mean_absolute_difference_as_percent_of_the_mean_size": 6.8, "mean_absolute_difference_in_changes_between_members_as_percent_of_their_mean_size": 15.9}, "RPBE against r²SCAN": {"on_each_member's_sign": {"agree": 2, "disagree": 0}, "on_each_pair's_order": {"agree": 1, "disagree": 0}, "mean_difference": 0.0185, "mean_absolute_difference_as_percent_of_the_mean_size": 5.3, "mean_absolute_difference_in_changes_between_members_as_percent_of_their_mean_size": 16.7}}}, {"quantity": "the adsorption energy over half a molecule, in eV", "methods_and_checks": ["Plane-wave DFT in VASP, for perfect, free-standing cuts through the crystal, relaxed in r²SCAN, and scaled to each other method's lattice. The cover has one atom in each repeat of the bare film, or 7.4 per nm². It's perfectly ordered, so it changes the bands but scatters nothing. Its atoms lie 3.2 Å apart, in rows that are 4.2 Å apart and run at 0° to [010] and 69° to [1-1-1]. Sizes are nominal. The ballistic conductance counts the open channels at 300 K, and isn't a resistivity. It hasn't been checked against measurements."], "members": [{"member": "0.59 nm, of Mo2NSi4", "note": "An atom moved by 1.4 Å from the bare film, so this has partly rebuilt itself, and may no longer have the named faces or the crystal's packing. It has moments in r²SCAN, unlike the bulk in these runs. r²SCAN tends to overestimate a metal's moments, so they may be too large or spurious. The methods differ by over half on the largest moment, which is part of their spread.", "r²SCAN": -0.7, "PBEsol": -0.69, "RPBE": -0.24}, {"member": "1.19 nm, of Mo4NSi8", "note": "An atom moved by 1.6 Å from the bare film, so this has partly rebuilt itself, and may no longer have the named faces or the crystal's packing.", "r²SCAN": -0.53, "PBEsol": -0.53, "RPBE": -0.08}], "agreement": {"margin": 0.03, "all methods": {"on_each_member's_sign": {"agree": 2, "disagree": 0}, "on_each_pair's_order": {"agree": 1, "disagree": 0}}, "PBEsol against r²SCAN": {"on_each_member's_sign": {"agree": 2, "disagree": 0}, "on_each_pair's_order": {"agree": 1, "disagree": 0}, "mean_difference": 0.005, "mean_absolute_difference_as_percent_of_the_mean_size": 0.8, "mean_absolute_difference_in_changes_between_members_as_percent_of_their_mean_size": 5.9}, "RPBE against r²SCAN": {"on_each_member's_sign": {"agree": 2, "disagree": 0}, "on_each_pair's_order": {"agree": 1, "disagree": 0}, "mean_difference": 0.455, "mean_absolute_difference_as_percent_of_the_mean_size": 74.0, "mean_absolute_difference_in_changes_between_members_as_percent_of_their_mean_size": 5.9}}}]}